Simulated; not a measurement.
{"material": "F-43m BP(110) on R-3m NaN₃(01-12)", "family": "junctions of semiconductors and insulators", "design": {"substrate": "NaN3", "film": "BP", "fit": 1}, "method": "One abrupt interface between two stoichiometric slabs in vacuum, at 0 K, with the film strained to the substrate. Indices are on the axes of each space group's standard setting. Each crystal was relaxed beforehand in r²SCAN+rVV10 in VASP. The learned potential PET-MAD ranked its faces and endings, and with D3 chose the arrangement, and but for magnetic metals and some other magnets set the film's thinning and inner displacements and each slab's far face, which DFT holds as they are. r²SCAN+rVV10 in our DFT code (PAW, 480 eV, dipole correction) relaxed up to 6 Å on each side of the interface, and the same atoms of each slab alone, for up to three pairs of endings. The values are those of the pair with the highest work of separation less the cost of its two cuts, which is the potential's less what the bare slabs gain in DFT. Band edges are those of the unstrained bulk crystals in HSE06, plus any spin–orbit shift from r²SCAN in VASP, lined up by the atoms' potentials in each slab's middle, and followed to the interface along any field there.", "check_against_measurements": {"summary": "The valence offsets were compared with published measurements on 103 pairs, whatever face was measured, and the conduction offsets on 40, many of them derived from measured gaps. They were 0.91 and 0.93 eV off (root mean square). Half of the valence offsets were within 0.38 eV, but 19 missed by over 1 eV, and the worst by 3.9 eV. Sorted afterwards, those with a face that is said to be made neutral by a partly filled plane, or with a warning of a field, did no better than predicting no change, and those with a gap of over 6 eV were about 1.2 eV off. The work and the dipole are unchecked. About a fifth of the library was added after this comparison: most of its magnets, ordered alloys and semimetals, every crystal of over 24 atoms, and those with Pr, Nd or a noble gas.", "properties": {"valence offset": {"bar": "missed, with a mean error in a change of 0.92 eV, against a bar of 0.35 and 1.76 for predicting no change", "least_change_taken_as_resolved": "0.95 eV"}, "conduction offset": {"bar": "missed, with a mean error in a change of 0.70 eV, against a bar of 0.35 and 1.42 for predicting no change", "least_change_taken_as_resolved": "0.95 eV"}}}, "known_limit": "Our DFT code often warns that a k-mesh, which is shifted off Γ, lacks the crystal's symmetry. For 107 bulk crystals with that warning, the HSE06 gaps were within 0.1 eV of VASP's. Its effect on the slabs is untested.", "warnings": ["Nothing tests how far the two crystals would react in time, or whether this interface could be grown. Other faces, endings or oxygen contents can give very different values."], "caution": "Some of these results are doubtful; see the notes after them.", "substrate": {"formula": "NaN3", "space_group": "R-3m", "lattice_lengths_A": [3.551, 3.551, 15.253], "face": "(01-12)", "cells_in_the_ending": 1, "outer_planes_before_relaxing": "N, NaN at 0.4 Å, N at 0.9 Å, N at 2.9 Å", "on_the_relaxed_bare_face": "each element's outermost atom lies at a depth of 0.0 Å for N and 0.3 Å for Na", "hse06_gap_eV": 5.24, "r2scan_rvv10_gap_without_spin_orbit_coupling_eV": 4.34, "spin_orbit_coupling_included": false, "bare_ionisation_energy_eV": 5.93, "bare_electron_affinity_eV": 0.69}, "film": {"formula": "BP", "space_group": "F-43m", "lattice_lengths_A": [4.527, 4.527, 4.527], "face": "(110)", "cells_in_the_ending": 1, "outer_planes_before_relaxing": "BP, BP at 1.6 Å", "on_the_relaxed_bare_face": "each element's outermost atom lies at a depth of 0.0 Å for P and 0.5 Å for B", "note": "The lattice lengths are the unstrained crystal's, and the bare levels the strained film's.", "hse06_gap_eV": 1.95, "r2scan_rvv10_gap_without_spin_orbit_coupling_eV": 1.38, "spin_orbit_coupling_included": false, "bare_ionisation_energy_eV": 6.13, "bare_electron_affinity_eV": 4.18}, "fit": "4 cells of BP(110) on 3 of NaN₃(01-12), with [1-10] along [20-2-1], in 58.4 Å² and 196 atoms; the film is strained by +4.9% and −3.9% in the plane and +0.3% along its normal", "values": {"valence_offset_eV": 2.17, "conduction_offset_eV": -1.11, "work_of_separation_J_per_m2": 0.48, "shortest_distance_across_A": 1.61, "interface_dipole_eV": 2.37, "alignment": "straddling (type I), with the lower conduction edge in BP and the higher valence edge in BP"}, "standard_errors": {}, "definitions": {"valence_offset_eV": "The film's valence edge less the substrate's.", "conduction_offset_eV": "The film's conduction edge less the substrate's.", "work_of_separation_J_per_m2": "The energy to part the interface into two relaxed slabs, with the film still strained.", "shortest_distance_across_A": "The shortest distance between an atom of the substrate and one of the film.", "interface_dipole_eV": "How far joining raises the film's levels against the substrate's, from where a common vacuum level puts them."}, "search": ["the learned potential PET-MAD, with D3's dispersion, relaxed 32 placings, and has a work of separation of 0.59 J/m² for this one", "NaN₃ ends, before relaxing and in one cell of its face, in N, NaN at 0.4 Å, N at 0.9 Å, N at 2.9 Å", "BP ends, before relaxing and in one cell of its face, in BP, BP at 1.6 Å"], "other_endings": [], "bonding": "shortest distance across 1.61 Å (B–N, the film's atom first); contacts within 1.17 times their covalent radii and 0.7 Å of both atoms' shortest: B–N 3.4 per nm² at 1.61 Å, P–Na 6.8 per nm² at 2.83–3.13 Å, B–Na 1.7 per nm² at 2.87 Å", "structure": {"cell_A": [[3.551, 5.482, 0.0], [-7.103, 5.482, 0.0], [0.0, 0.0, 56.0]], "symbols": "N Na N N N Na N N N Na N N N Na N N N Na N N N Na N N N Na N N N Na N N N Na N N N Na N N N Na N N N Na N N N Na N N N Na N N N Na N N N Na N N N Na N N N Na N N N Na N N N Na N N N Na N N B P B P B P B P B P B P B P B P B P B P B P B P B P B P B P B P B P B P B P B P B P B P B P B P B P B P B P B P B P B P B P B P B P B P B P B P B P B P B P B P B P B P B P B P B P B P B P B P B P B P B P B P B P B P B P B P", "substrate_atoms": 84, "positions_from_the_learned_potential_A": [[-1.79, 7.84, 7.46], [-3.56, 9.43, 7.79], [-1.79, 6.71, 7.75], [-1.78, 5.57, 8.04], [-3.56, 9.05, 10.23], [-5.33, 5.21, 10.57], [-3.56, 7.95, 10.62], [-3.55, 6.84, 11.0], [-5.33, 4.72, 13.01], [-3.55, 6.36, 13.45], [-1.78, 9.1, 13.45], [-1.78, 8.01, 13.89], [-3.55, 5.87, 15.86], [-1.78, 7.51, 16.3], [-3.55, 10.25, 16.3], [-3.55, 9.16, 16.74], [-1.78, 7.02, 18.71], [-3.55, 8.66, 19.15], [-1.78, 5.92, 19.15], [-5.33, 4.83, 19.59], [-3.54, 8.12, 21.73], [-5.33, 4.37, 22.01], [-3.48, 7.03, 22.15], [-3.42, 5.94, 22.58], [-1.79, 9.2, 24.64], [-3.7, 5.61, 25.06], [-2.3, 8.5, 25.41], [-2.81, 7.73, 26.16], [-5.34, 7.84, 7.46], [-0.01, 3.95, 7.79], [-5.34, 6.71, 7.75], [-5.33, 5.57, 8.04], [-0.01, 3.57, 10.23], [1.77, 5.21, 10.57], [-0.0, 2.46, 10.62], [0.0, 1.36, 11.0], [1.78, 4.72, 13.01], [0.0, 0.88, 13.45], [1.78, 3.62, 13.45], [-5.33, 8.01, 13.89], [0.0, 0.38, 15.86], [-5.33, 7.51, 16.3], [0.0, 4.77, 16.3], [0.0, 3.68, 16.74], [-5.33, 7.02, 18.71], [0.0, 3.18, 19.15], [-5.33, 5.92, 19.15], [1.78, 4.83, 19.59], [0.03, 2.69, 21.58], [1.75, 4.37, 21.98], [-0.02, 1.59, 21.98], [-0.08, 0.5, 22.38], [1.7, 4.13, 24.48], [-0.07, 0.24, 24.87], [1.71, 2.95, 24.47], [-5.39, 7.27, 24.46], [-1.79, 2.36, 7.46], [-3.56, 3.95, 7.79], [1.77, 6.71, 7.75], [1.77, 5.57, 8.04], [-3.56, 3.57, 10.23], [-1.78, 5.21, 10.57], [-0.0, 7.95, 10.62], [0.0, 6.84, 11.0], [-1.78, 4.72, 13.01], [0.0, 6.36, 13.45], [-1.78, 3.62, 13.45], [-1.78, 2.53, 13.89], [0.0, 5.87, 15.86], [-1.78, 2.03, 16.3], [-3.55, 4.77, 16.3], [-3.55, 3.68, 16.74], [-1.78, 1.53, 18.71], [-3.55, 3.18, 19.15], [1.78, 5.92, 19.15], [-1.78, 4.83, 19.59], [-0.01, 8.2, 21.61], [-1.73, 4.34, 21.95], [-0.04, 7.15, 22.13], [-0.06, 6.1, 22.65], [-1.58, 3.54, 24.27], [-0.08, 5.62, 24.97], [-1.35, 2.89, 25.19], [-1.08, 2.2, 26.13], [2.5, 5.49, 48.07], [0.86, 4.64, 48.54], [0.08, 5.39, 46.81], [-3.48, 10.14, 46.79], [2.74, 5.39, 45.17], [0.95, 4.68, 45.19], [0.08, 5.39, 43.58], [-3.49, 10.16, 43.58], [2.74, 5.39, 41.97], [0.95, 4.68, 41.97], [0.08, 5.39, 40.37], [-3.49, 10.16, 40.37], [2.74, 5.39, 38.76], [0.95, 4.68, 38.76], [0.08, 5.39, 37.16], [-3.49, 10.16, 37.16], [2.74, 5.39, 35.55], [0.95, 4.68, 35.55], [0.08, 5.39, 33.95], [-3.49, 10.16, 33.95], [2.75, 5.39, 32.35], [0.96, 4.68, 32.35], [0.08, 5.39, 30.76], [-3.48, 10.17, 30.75], [2.74, 5.41, 29.15], [0.97, 4.65, 29.15], [-0.13, 5.49, 27.87], [-3.54, 10.16, 27.51], [-1.05, 8.23, 48.07], [-2.69, 7.39, 48.54], [-3.47, 8.13, 46.81], [0.08, 7.4, 46.79], [-0.81, 8.13, 45.17], [-2.6, 7.42, 45.19], [-3.47, 8.13, 43.58], [0.06, 7.42, 43.58], [-0.81, 8.13, 41.97], [-2.6, 7.42, 41.97], [-3.47, 8.13, 40.37], [0.06, 7.42, 40.37], [-0.81, 8.13, 38.76], [-2.6, 7.42, 38.76], [-3.47, 8.13, 37.16], [0.06, 7.42, 37.16], [-0.81, 8.13, 35.55], [-2.6, 7.42, 35.55], [-3.47, 8.13, 33.95], [0.06, 7.42, 33.95], [-0.81, 8.13, 32.35], [-2.6, 7.42, 32.34], [-3.47, 8.14, 30.73], [0.06, 7.42, 30.74], [-0.81, 8.12, 29.13], [-2.6, 7.42, 29.12], [-3.5, 8.16, 27.54], [0.02, 7.37, 27.5], [0.73, 2.74, 48.07], [-0.91, 1.9, 48.54], [-1.69, 2.65, 46.81], [-5.25, 7.4, 46.79], [0.97, 2.65, 45.17], [-0.83, 1.94, 45.19], [-1.7, 2.65, 43.58], [-5.26, 7.42, 43.58], [0.97, 2.65, 41.97], [-0.82, 1.94, 41.97], [-1.7, 2.65, 40.37], [-5.26, 7.42, 40.37], [0.97, 2.65, 38.76], [-0.82, 1.94, 38.76], [-1.7, 2.65, 37.16], [-5.26, 7.42, 37.16], [0.97, 2.65, 35.55], [-0.82, 1.94, 35.55], [-1.7, 2.65, 33.95], [-5.26, 7.42, 33.95], [0.97, 2.65, 32.35], [-0.83, 1.94, 32.34], [-1.7, 2.66, 30.73], [-5.26, 7.42, 30.76], [0.97, 2.64, 29.16], [-0.82, 1.93, 29.13], [-1.71, 2.63, 27.55], [-5.31, 7.4, 27.55], [-2.82, 5.49, 48.07], [-4.47, 4.64, 48.54], [-5.24, 5.39, 46.81], [-1.7, 4.66, 46.79], [-2.59, 5.39, 45.17], [-4.38, 4.68, 45.19], [-5.25, 5.39, 43.58], [-1.71, 4.68, 43.58], [-2.59, 5.39, 41.97], [-4.38, 4.68, 41.97], [-5.25, 5.39, 40.37], [-1.71, 4.68, 40.37], [-2.59, 5.39, 38.76], [-4.38, 4.68, 38.76], [-5.25, 5.39, 37.16], [-1.71, 4.68, 37.16], [-2.59, 5.39, 35.55], [-4.38, 4.68, 35.55], [-5.25, 5.39, 33.95], [-1.71, 4.68, 33.95], [-2.58, 5.39, 32.35], [-4.37, 4.67, 32.35], [-5.24, 5.39, 30.75], [-1.71, 4.69, 30.74], [-2.57, 5.41, 29.13], [-4.34, 4.65, 29.13], [-5.45, 5.52, 27.87], [-1.78, 4.66, 27.46]], "relaxed_positions_A": [[-1.79, 7.84, 7.46], [-3.56, 9.43, 7.79], [-1.79, 6.71, 7.75], [-1.78, 5.57, 8.04], [-3.56, 9.05, 10.23], [-5.33, 5.21, 10.57], [-3.56, 7.95, 10.62], [-3.55, 6.84, 11.0], [-5.33, 4.72, 13.01], [-3.55, 6.36, 13.45], [-1.78, 9.1, 13.45], [-1.78, 8.01, 13.89], [-3.55, 5.87, 15.86], [-1.78, 7.51, 16.3], [-3.55, 10.25, 16.3], [-3.55, 9.16, 16.74], [-1.78, 7.02, 18.71], [-3.55, 8.66, 19.15], [-1.78, 5.92, 19.15], [-5.33, 4.83, 19.59], [-3.55, 8.1, 21.66], [-5.34, 4.36, 22.08], [-3.47, 7.02, 22.11], [-3.4, 5.93, 22.56], [-1.87, 9.2, 24.57], [-3.74, 5.6, 25.15], [-2.37, 8.52, 25.36], [-2.82, 7.76, 26.16], [-5.34, 7.84, 7.46], [-0.01, 3.95, 7.79], [-5.34, 6.71, 7.75], [-5.33, 5.57, 8.04], [-0.01, 3.57, 10.23], [1.77, 5.21, 10.57], [-0.0, 2.46, 10.62], [0.0, 1.36, 11.0], [1.78, 4.72, 13.01], [0.0, 0.88, 13.45], [1.78, 3.62, 13.45], [-5.33, 8.01, 13.89], [0.0, 0.38, 15.86], [-5.33, 7.51, 16.3], [0.0, 4.77, 16.3], [0.0, 3.68, 16.74], [-5.33, 7.02, 18.71], [0.0, 3.18, 19.15], [-5.33, 5.92, 19.15], [1.78, 4.83, 19.59], [0.04, 2.69, 21.52], [1.74, 4.34, 22.0], [-0.04, 1.58, 21.91], [-0.11, 0.49, 22.31], [1.72, 4.1, 24.45], [-0.08, 0.25, 24.85], [1.72, 2.92, 24.38], [-5.39, 7.24, 24.32], [-1.79, 2.36, 7.46], [-3.56, 3.95, 7.79], [1.77, 6.71, 7.75], [1.77, 5.57, 8.04], [-3.56, 3.57, 10.23], [-1.78, 5.21, 10.57], [-0.0, 7.95, 10.62], [0.0, 6.84, 11.0], [-1.78, 4.72, 13.01], [0.0, 6.36, 13.45], [-1.78, 3.62, 13.45], [-1.78, 2.53, 13.89], [0.0, 5.87, 15.86], [-1.78, 2.03, 16.3], [-3.55, 4.77, 16.3], [-3.55, 3.68, 16.74], [-1.78, 1.53, 18.71], [-3.55, 3.18, 19.15], [1.78, 5.92, 19.15], [-1.78, 4.83, 19.59], [-0.02, 8.18, 21.57], [-1.73, 4.32, 21.99], [-0.03, 7.14, 22.1], [-0.05, 6.1, 22.64], [-1.51, 3.46, 24.2], [-0.07, 5.58, 25.01], [-1.34, 2.85, 25.16], [-1.1, 2.2, 26.14], [2.52, 5.5, 48.08], [0.88, 4.66, 48.56], [0.1, 5.4, 46.82], [-3.46, 10.15, 46.8], [2.76, 5.41, 45.18], [0.97, 4.69, 45.2], [0.1, 5.4, 43.59], [-3.47, 10.17, 43.59], [2.76, 5.4, 41.99], [0.97, 4.69, 41.98], [0.1, 5.4, 40.38], [-3.47, 10.17, 40.38], [2.76, 5.4, 38.78], [0.97, 4.69, 38.78], [0.1, 5.4, 37.17], [-3.47, 10.17, 37.17], [2.76, 5.4, 35.57], [0.97, 4.69, 35.57], [0.1, 5.4, 33.96], [-3.47, 10.17, 33.96], [2.76, 5.4, 32.36], [0.97, 4.69, 32.36], [0.09, 5.4, 30.78], [-3.48, 10.17, 30.74], [2.74, 5.43, 29.15], [0.97, 4.66, 29.16], [-0.15, 5.51, 27.88], [-3.56, 10.18, 27.48], [-1.03, 8.24, 48.08], [-2.67, 7.4, 48.56], [-3.45, 8.15, 46.82], [0.09, 7.41, 46.8], [-0.79, 8.15, 45.18], [-2.58, 7.43, 45.2], [-3.46, 8.14, 43.59], [0.08, 7.43, 43.59], [-0.79, 8.14, 41.99], [-2.58, 7.43, 41.98], [-3.46, 8.14, 40.38], [0.08, 7.43, 40.38], [-0.79, 8.14, 38.78], [-2.58, 7.43, 38.78], [-3.46, 8.14, 37.17], [0.08, 7.43, 37.17], [-0.79, 8.14, 35.57], [-2.58, 7.43, 35.57], [-3.46, 8.14, 33.96], [0.08, 7.43, 33.96], [-0.79, 8.14, 32.35], [-2.59, 7.44, 32.35], [-3.46, 8.14, 30.73], [0.07, 7.43, 30.74], [-0.81, 8.13, 29.13], [-2.6, 7.43, 29.12], [-3.51, 8.16, 27.55], [-0.0, 7.4, 27.45], [0.75, 2.76, 48.08], [-0.9, 1.92, 48.56], [-1.67, 2.66, 46.82], [-5.23, 7.41, 46.8], [0.98, 2.66, 45.18], [-0.81, 1.95, 45.2], [-1.68, 2.66, 43.59], [-5.25, 7.43, 43.59], [0.98, 2.66, 41.99], [-0.81, 1.95, 41.98], [-1.68, 2.66, 40.38], [-5.25, 7.43, 40.38], [0.98, 2.66, 38.78], [-0.81, 1.95, 38.78], [-1.68, 2.66, 37.17], [-5.25, 7.43, 37.17], [0.98, 2.66, 35.57], [-0.81, 1.95, 35.57], [-1.68, 2.66, 33.96], [-5.25, 7.43, 33.96], [0.98, 2.66, 32.36], [-0.81, 1.95, 32.35], [-1.69, 2.66, 30.73], [-5.25, 7.43, 30.75], [0.97, 2.65, 29.16], [-0.82, 1.95, 29.12], [-1.73, 2.64, 27.55], [-5.34, 7.44, 27.48], [-2.81, 5.5, 48.08], [-4.45, 4.66, 48.56], [-5.23, 5.4, 46.82], [-1.68, 4.67, 46.8], [-2.57, 5.41, 45.18], [-4.36, 4.69, 45.2], [-5.23, 5.4, 43.59], [-1.69, 4.69, 43.59], [-2.57, 5.4, 41.99], [-4.36, 4.69, 41.98], [-5.23, 5.4, 40.38], [-1.69, 4.69, 40.38], [-2.57, 5.4, 38.78], [-4.36, 4.69, 38.78], [-5.23, 5.4, 37.17], [-1.69, 4.69, 37.17], [-2.57, 5.4, 35.57], [-4.36, 4.69, 35.57], [-5.23, 5.4, 33.96], [-1.69, 4.69, 33.96], [-2.57, 5.4, 32.35], [-4.36, 4.69, 32.36], [-5.24, 5.4, 30.76], [-1.7, 4.69, 30.74], [-2.56, 5.42, 29.14], [-4.34, 4.66, 29.14], [-5.46, 5.54, 27.89], [-1.8, 4.67, 27.42]], "largest_force_eV_per_A": 0.063}, "notes_on_the_results": {"warnings": ["Alone, the slab of BP has states deep in its gap, as a face that isn't fully reconstructed does. Its bare levels, the dipole and the work may therefore be far from a real surface's, and so may the line-up where the crystals hardly bond.", "The joined cell has rearranged, moving an atom of N in NaN₃ by 1.5 Å, and another search could end elsewhere."]}, "run_times": ["structure search with the learned potential PET-MAD and D3 (196 atoms): 543 s on 16 vCPUs (Intel Xeon).", "r²SCAN+rVV10 potentials and edges of a bulk crystal in our DFT code, 2 runs (2 to 4 atoms): 3 to 6 s each on 16 vCPUs (AMD EPYC, Intel Xeon).", "HSE06 band edges of a bulk crystal in our DFT code, 2 runs (2 to 4 atoms): 7 s each on 16 vCPUs (AMD EPYC, Intel Xeon).", "r²SCAN+rVV10 relaxation of a slab in our DFT code, 3 runs (84 to 196 atoms): 44 to 343 s each on 16 vCPUs (AMD EPYC).", "r²SCAN+rVV10 single point of a slab in our DFT code, 3 runs (84 to 196 atoms): 44 to 157 s each on 16 vCPUs (AMD EPYC, Intel Xeon)."]}